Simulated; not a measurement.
{"series": "Adsorption of light diatomic gases on bare rutile SnO₂(110)", "what_changes": "the molecule", "about": "These values are gathered from the members' own records, and the series may have further members that aren't given here. A pair of members is compared in the methods that have both. The methods disagree on it if two put it in opposite orders, each by more than any stated margin, and it's otherwise too close to tell if one is within that margin. Signs are counted likewise. A percentage is null where the mean size is within the margin. Agreement between methods doesn't show that they're right.", "quantities": [{"quantity": "adsorption energy, in eV", "methods_and_checks": ["Plane-wave PAW DFT, with one adsorbate in a periodic slab's cell. A learned potential proposed the poses, r²SCAN+rVV10 relaxed the best, and the other functionals took its lowest structure, which they relaxed again on metals and left as it was elsewhere, so another form may be lower in them. Each value is for the lowest structure found in which the adsorbate stays whole, counted from the clean slab and the free adsorbate, and is negative for binding. A member that reacted in every start, or in effect in its lowest structure, is missing. Reactions weren't searched for and no barrier was calculated, so a member with no remark on a lower product may be only metastable too. Members can also differ in their cell, as each one's coverage shows, and unlike surfaces in their slab's thickness and in how fully they're ended."], "members": [{"member": "H2", "note": "0.8 per nm²; no bond to the surface; the search also met a lower product of a reaction, at -1.33 eV in r²SCAN+rVV10", "r²SCAN+rVV10": -0.24, "rev-vdW-DF2": -0.17, "RPBE-D3": -0.13, "HSE06-D3": -0.24, "ωB97M-V": -0.26}, {"member": "N2", "note": "0.8 per nm²; N partly bonded to the surface's Sn at 2.56 Å", "r²SCAN+rVV10": -0.42, "rev-vdW-DF2": -0.31, "RPBE-D3": -0.24, "HSE06-D3": -0.41, "ωB97M-V": -0.44}, {"member": "CO", "note": "0.8 per nm²; C bonded to the surface's O at 1.33 Å, with 1 Sn–O bond of the slab opened, in effect a carbonate, with two of the surface's O; on a denser k-mesh than usual; this state may have a partly filled band, so its energy may depend more than usual on the coverage; its own record has a doubt", "r²SCAN+rVV10": -0.67, "rev-vdW-DF2": -1.2, "RPBE-D3": -0.85}, {"member": "NO", "note": "0.8 per nm²; N bonded to the surface's O at 1.56 Å; on a denser k-mesh than usual; this state may have a partly filled band, so its energy may depend more than usual on the coverage; its class is unchecked against measurements; its own record has a doubt", "r²SCAN+rVV10": -0.59, "rev-vdW-DF2": -0.99, "RPBE-D3": -0.73}, {"member": "O2", "note": "0.8 per nm²; O partly bonded to the surface's Sn at 2.55 Å; its class is unchecked against measurements", "r²SCAN+rVV10": -0.34, "rev-vdW-DF2": -0.23, "RPBE-D3": -0.13, "HSE06-D3": -0.23, "ωB97M-V": -0.31}], "agreement": {"margin": 0.05, "all methods": {"on_each_member's_sign": {"agree": 5, "disagree": 0}, "on_each_pair's_order": {"agree": 9, "disagree": 0, "too_close_to_tell": 1}}, "rev-vdW-DF2 against r²SCAN+rVV10": {"on_each_member's_sign": {"agree": 5, "disagree": 0}, "on_each_pair's_order": {"agree": 10, "disagree": 0}, "mean_difference": -0.128, "mean_absolute_difference_as_percent_of_the_mean_size": 54.0, "mean_absolute_difference_in_changes_between_members_as_percent_of_their_mean_size": 161.3}, "RPBE-D3 against r²SCAN+rVV10": {"on_each_member's_sign": {"agree": 5, "disagree": 0}, "on_each_pair's_order": {"agree": 9, "disagree": 0, "too_close_to_tell": 1}, "mean_difference": 0.036, "mean_absolute_difference_as_percent_of_the_mean_size": 36.3, "mean_absolute_difference_in_changes_between_members_as_percent_of_their_mean_size": 99.1}, "HSE06-D3 against r²SCAN+rVV10": {"on_each_member's_sign": {"agree": 3, "disagree": 0}, "on_each_pair's_order": {"agree": 2, "disagree": 0, "too_close_to_tell": 1}, "mean_difference": 0.04, "mean_absolute_difference_as_percent_of_the_mean_size": 12.0, "mean_absolute_difference_in_changes_between_members_as_percent_of_their_mean_size": 61.1}, "ωB97M-V against r²SCAN+rVV10": {"on_each_member's_sign": {"agree": 3, "disagree": 0}, "on_each_pair's_order": {"agree": 2, "disagree": 0, "too_close_to_tell": 1}, "mean_difference": -0.00333, "mean_absolute_difference_as_percent_of_the_mean_size": 7.0, "mean_absolute_difference_in_changes_between_members_as_percent_of_their_mean_size": 27.8}}}]}